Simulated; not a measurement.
{"formula": "Lu15ScO24", "space_group": "C2", "property": "infrared spectrum", "method": {"name": "r²SCAN, from the harmonic vibrations at Γ and the Born charges", "program": "dft", "known_error": "In our tests of r²SCAN on 200 measured infrared and Raman lines of 41 crystals, half of the frequencies were within 1.6% and nine in ten within 7%, soft ones worst, but no intensity was compared with a measurement."}, "notes": ["By symmetry, the optical modes are 57A + 60B, seen in both Raman and infrared spectra.", "Only a few kinds of bond are examined in naming a mode's motion, so it may also stretch others.", "The lines are at their harmonic, transverse frequencies. Stability away from Γ wasn't calculated. Intensities are areas, averaged over directions and for a mole of the formula as it's written. A relative one has the largest as 100. Brackets give the direction of the field that is absorbed. Only the main shares of the kinetic energy are given.", "The remaining notes are on the crystal's structure and ground state.", "The gap in r²SCAN is typically 20 to 30% too narrow, by our tests."], "caution": "Some of these results are doubtful; see the notes after them.", "structure": {"cell": {"a": 14.585, "b": 10.322, "c": 10.327, "beta": 134.9}, "sites": [["Lu", "2a", 0, -0.0006, 0], ["Lu", "2a", 0, 0.5, 0], ["Lu", "2b", 0, 0.0658, 0.5], ["Lu", "4c", 0.0004, 0.7814, 0.7491], ["Lu", "4c", 0.0014, 0.2846, 0.75], ["Lu", "4c", 0.2157, 0.5337, 0.4672], ["Lu", "4c", 0.2178, 0.0324, 0.9685], ["Lu", "4c", 0.2488, 0.2844, 0.7155], ["Lu", "4c", 0.249, 0.7815, 0.781], ["Sc", "2b", 0, 0.5666, 0.5], ["O", "4c", 0.0938, 0.4173, 0.4893], ["O", "4c", 0.0978, 0.1533, 0.9892], ["O", "4c", 0.0979, 0.6531, 0.2063], ["O", "4c", 0.0978, 0.9123, 0.706], ["O", "4c", 0.1269, 0.6364, 0.7748], ["O", "4c", 0.1298, 0.1429, 0.4767], ["O", "4c", 0.1302, 0.4245, 0.9788], ["O", "4c", 0.1303, 0.9246, 0.2834], ["O", "4c", 0.1376, 0.6837, 0.5202], ["O", "4c", 0.1416, 0.8794, 0.0211], ["O", "4c", 0.1427, 0.1847, 0.7629], ["O", "4c", 0.1426, 0.3797, 0.2645]], "relaxed_in": "r²SCAN", "starting_structure": "a guess, made by putting other elements into another crystal's structure, and relaxing or resizing it with learned potentials"}, "values": {"infrared_active_lines": 117, "strongest_line_cm-1": 285, "its_intensity_km_per_mol": 4073, "total_intensity_km_per_mol": 30204, "highest_polar_longitudinal_frequency_cm-1": 631, "lines": [{"frequency_cm-1": 82, "symmetry": "A (∥ b)", "relative_intensity": 0, "raman_active": true, "kinetic_energy": "Lu 96%"}, {"frequency_cm-1": 88, "symmetry": "A (∥ b)", "relative_intensity": 0, "raman_active": true, "kinetic_energy": "Lu 96%"}, {"frequency_cm-1": 89, "symmetry": "B (⊥ b)", "relative_intensity": 0, "raman_active": true, "kinetic_energy": "Lu 95%"}, {"frequency_cm-1": 90, "symmetry": "B (⊥ b)", "relative_intensity": 0, "raman_active": true, "kinetic_energy": "Lu 95%"}, {"frequency_cm-1": 95, "symmetry": "A (∥ b)", "relative_intensity": 0, "raman_active": true, "kinetic_energy": "Lu 96%"}, {"frequency_cm-1": 97, "symmetry": "A (∥ b)", "relative_intensity": 0, "raman_active": true, "kinetic_energy": "Lu 96%"}, {"frequency_cm-1": 97, "symmetry": "B (⊥ b)", "relative_intensity": 0, "raman_active": true, "kinetic_energy": "Lu 96%"}, {"frequency_cm-1": 98, "symmetry": "A (∥ b)", "relative_intensity": 0, "raman_active": true, "kinetic_energy": "Lu 96%"}, {"frequency_cm-1": 100, "symmetry": "B (⊥ b)", "relative_intensity": 0, "raman_active": true, "kinetic_energy": "Lu 96%"}, {"frequency_cm-1": 104, "symmetry": "B (⊥ b)", "relative_intensity": 0, "raman_active": true, "kinetic_energy": "Lu 94%"}, {"frequency_cm-1": 105, "symmetry": "A (∥ b)", "relative_intensity": 0, "raman_active": true, "kinetic_energy": "Lu 94%"}, {"frequency_cm-1": 106, "symmetry": "B (⊥ b)", "relative_intensity": 0, "raman_active": true, "kinetic_energy": "Lu 95%"}, {"frequency_cm-1": 113, "symmetry": "A (∥ b)", "relative_intensity": 0, "raman_active": true, "kinetic_energy": "Lu 97%"}, {"frequency_cm-1": 113, "symmetry": "B (⊥ b)", "relative_intensity": 0, "raman_active": true, "kinetic_energy": "Lu 97%"}, {"frequency_cm-1": 114, "symmetry": "B (⊥ b)", "relative_intensity": 0, "raman_active": true, "kinetic_energy": "Lu 96%"}, {"frequency_cm-1": 119, "symmetry": "A (∥ b)", "relative_intensity": 0, "raman_active": true, "kinetic_energy": "Lu 94%"}, {"frequency_cm-1": 123, "symmetry": "B (⊥ b)", "relative_intensity": 0, "raman_active": true, "kinetic_energy": "Lu 98%"}, {"frequency_cm-1": 123, "symmetry": "A (∥ b)", "relative_intensity": 0, "raman_active": true, "kinetic_energy": "Lu 98%"}, {"frequency_cm-1": 128, "symmetry": "B (⊥ b)", "relative_intensity": 0, "raman_active": true, "kinetic_energy": "Lu 97%"}, {"frequency_cm-1": 130, "symmetry": "B (⊥ b)", "relative_intensity": 0, "raman_active": true, "kinetic_energy": "Lu 99%"}, {"frequency_cm-1": 133, "symmetry": "B (⊥ b)", "relative_intensity": 0, "raman_active": true, "kinetic_energy": "Lu 97%"}, {"frequency_cm-1": 133, "symmetry": "A (∥ b)", "relative_intensity": 0, "raman_active": true, "kinetic_energy": "Lu 97%"}, {"frequency_cm-1": 134, "symmetry": "B (⊥ b)", "relative_intensity": 0, "raman_active": true, "kinetic_energy": "Lu 97%"}, {"frequency_cm-1": 136, "symmetry": "A (∥ b)", "relative_intensity": 0, "raman_active": true, "kinetic_energy": "Lu 96%"}, {"frequency_cm-1": 142, "symmetry": "B (⊥ b)", "relative_intensity": 0, "raman_active": true, "kinetic_energy": "Lu 97%"}, {"frequency_cm-1": 144, "symmetry": "A (∥ b)", "relative_intensity": 0, "raman_active": true, "kinetic_energy": "Lu 97%"}, {"frequency_cm-1": 146, "symmetry": "A (∥ b)", "relative_intensity": 0, "raman_active": true, "kinetic_energy": "Lu 96%"}, {"frequency_cm-1": 146, "symmetry": "B (⊥ b)", "relative_intensity": 0, "raman_active": true, "kinetic_energy": "Lu 92%"}, {"frequency_cm-1": 157, "symmetry": "A (∥ b)", "relative_intensity": 0, "raman_active": true, "kinetic_energy": "Lu 93%"}, {"frequency_cm-1": 161, "symmetry": "B (⊥ b)", "relative_intensity": 0, "raman_active": true, "kinetic_energy": "Lu 91%"}, {"frequency_cm-1": 172, "symmetry": "A (∥ b)", "relative_intensity": 0, "raman_active": true, "kinetic_energy": "Lu 96%"}, {"frequency_cm-1": 175, "symmetry": "B (⊥ b)", "relative_intensity": 0, "raman_active": true, "kinetic_energy": "Lu 96%"}, {"frequency_cm-1": 176, "symmetry": "A (∥ b)", "relative_intensity": 0, "raman_active": true, "kinetic_energy": "Lu 96%"}, {"frequency_cm-1": 176, "symmetry": "B (⊥ b)", "relative_intensity": 0, "raman_active": true, "kinetic_energy": "Lu 95%"}, {"frequency_cm-1": 177, "symmetry": "A (∥ b)", "relative_intensity": 0, "raman_active": true, "kinetic_energy": "Lu 95%"}, {"frequency_cm-1": 178, "symmetry": "A (∥ b)", "relative_intensity": 0, "raman_active": true, "kinetic_energy": "Lu 96%"}, {"frequency_cm-1": 179, "symmetry": "B (⊥ b)", "relative_intensity": 0, "raman_active": true, "kinetic_energy": "Lu 96%"}, {"frequency_cm-1": 180, "symmetry": "A (∥ b)", "relative_intensity": 0, "raman_active": true, "kinetic_energy": "Lu 96%"}, {"frequency_cm-1": 180, "symmetry": "B (⊥ b)", "relative_intensity": 0, "raman_active": true, "kinetic_energy": "Lu 95%"}, {"frequency_cm-1": 204, "symmetry": "B (⊥ b)", "relative_intensity": 0, "raman_active": true, "kinetic_energy": "Lu 90%"}, {"frequency_cm-1": 207, "symmetry": "A (∥ b)", "relative_intensity": 0, "raman_active": true, "kinetic_energy": "Lu 90%"}, {"frequency_cm-1": 207, "symmetry": "B (⊥ b)", "relative_intensity": 0, "raman_active": true, "kinetic_energy": "Lu 91%"}, {"frequency_cm-1": 262, "symmetry": "A (∥ b)", "relative_intensity": 18, "raman_active": true, "kinetic_energy": "Sc 51%, O 26%, Lu 23%"}, {"frequency_cm-1": 262, "symmetry": "B (⊥ b)", "relative_intensity": 18, "raman_active": true, "kinetic_energy": "Sc 46%, O 30%, Lu 24%"}, {"frequency_cm-1": 265, "symmetry": "B (⊥ b)", "relative_intensity": 15, "raman_active": true, "kinetic_energy": "Sc 46%, O 33%, Lu 22%"}, {"frequency_cm-1": 285, "symmetry": "B (⊥ b)", "relative_intensity": 100, "raman_active": true, "kinetic_energy": "O 87%", "motion": "stretches Lu–O"}, {"frequency_cm-1": 287, "symmetry": "A (∥ b)", "relative_intensity": 72, "raman_active": true, "kinetic_energy": "O 84%"}, {"frequency_cm-1": 290, "symmetry": "B (⊥ b)", "relative_intensity": 80, "raman_active": true, "kinetic_energy": "O 68%, Sc 26%"}, {"frequency_cm-1": 307, "symmetry": "A (∥ b)", "relative_intensity": 7, "raman_active": true, "kinetic_energy": "O 95%"}, {"frequency_cm-1": 314, "symmetry": "B (⊥ b)", "relative_intensity": 28, "raman_active": true, "kinetic_energy": "O 89%"}, {"frequency_cm-1": 316, "symmetry": "A (∥ b)", "relative_intensity": 14, "raman_active": true, "kinetic_energy": "O 96%", "motion": "stretches Lu–O"}, {"frequency_cm-1": 321, "symmetry": "B (⊥ b)", "relative_intensity": 8, "raman_active": true, "kinetic_energy": "O 97%"}, {"frequency_cm-1": 323, "symmetry": "A (∥ b)", "relative_intensity": 3, "raman_active": true, "kinetic_energy": "O 96%", "motion": "stretches Lu–O"}, {"frequency_cm-1": 323, "symmetry": "B (⊥ b)", "relative_intensity": 16, "raman_active": true, "kinetic_energy": "O 93%", "motion": "stretches Lu–O"}, {"frequency_cm-1": 328, "symmetry": "B (⊥ b)", "relative_intensity": 0, "raman_active": true, "kinetic_energy": "O 97%", "motion": "stretches Lu–O"}, {"frequency_cm-1": 329, "symmetry": "B (⊥ b)", "relative_intensity": 3, "raman_active": true, "kinetic_energy": "O 92%", "motion": "stretches Lu–O"}, {"frequency_cm-1": 333, "symmetry": "B (⊥ b)", "relative_intensity": 8, "raman_active": true, "kinetic_energy": "O 95%", "motion": "stretches Lu–O"}, {"frequency_cm-1": 335, "symmetry": "B (⊥ b)", "relative_intensity": 16, "raman_active": true, "kinetic_energy": "O 96%", "motion": "stretches Lu–O"}, {"frequency_cm-1": 336, "symmetry": "A (∥ b)", "relative_intensity": 27, "raman_active": true, "kinetic_energy": "O 96%", "motion": "stretches Lu–O"}, {"frequency_cm-1": 338, "symmetry": "A (∥ b)", "relative_intensity": 0, "raman_active": true, "kinetic_energy": "O 97%", "motion": "stretches Lu–O"}, {"frequency_cm-1": 341, "symmetry": "B (⊥ b)", "relative_intensity": 25, "raman_active": true, "kinetic_energy": "O 94%", "motion": "stretches Lu–O"}, {"frequency_cm-1": 342, "symmetry": "A (∥ b)", "relative_intensity": 11, "raman_active": true, "kinetic_energy": "O 96%", "motion": "stretches Lu–O"}, {"frequency_cm-1": 347, "symmetry": "A (∥ b)", "relative_intensity": 5, "raman_active": true, "kinetic_energy": "O 98%", "motion": "stretches Lu–O"}, {"frequency_cm-1": 360, "symmetry": "B (⊥ b)", "relative_intensity": 0, "raman_active": true, "kinetic_energy": "O 98%", "motion": "stretches Lu–O"}, {"frequency_cm-1": 363, "symmetry": "A (∥ b)", "relative_intensity": 10, "raman_active": true, "kinetic_energy": "O 98%", "motion": "stretches Lu–O"}, {"frequency_cm-1": 363, "symmetry": "B (⊥ b)", "relative_intensity": 8, "raman_active": true, "kinetic_energy": "O 96%", "motion": "stretches Lu–O"}, {"frequency_cm-1": 365, "symmetry": "B (⊥ b)", "relative_intensity": 7, "raman_active": true, "kinetic_energy": "O 97%", "motion": "stretches Lu–O"}, {"frequency_cm-1": 365, "symmetry": "A (∥ b)", "relative_intensity": 15, "raman_active": true, "kinetic_energy": "O 95%", "motion": "stretches Lu–O"}, {"frequency_cm-1": 367, "symmetry": "A (∥ b)", "relative_intensity": 2, "raman_active": true, "kinetic_energy": "O 99%", "motion": "stretches Lu–O"}, {"frequency_cm-1": 369, "symmetry": "B (⊥ b)", "relative_intensity": 0, "raman_active": true, "kinetic_energy": "O 99%", "motion": "stretches Lu–O"}, {"frequency_cm-1": 373, "symmetry": "A (∥ b)", "relative_intensity": 33, "raman_active": true, "kinetic_energy": "O 96%", "motion": "stretches Lu–O"}, {"frequency_cm-1": 373, "symmetry": "B (⊥ b)", "relative_intensity": 55, "raman_active": true, "kinetic_energy": "O 95%", "motion": "stretches Lu–O"}, {"frequency_cm-1": 374, "symmetry": "A (∥ b)", "relative_intensity": 5, "raman_active": true, "kinetic_energy": "O 96%", "motion": "stretches Lu–O"}, {"frequency_cm-1": 379, "symmetry": "A (∥ b)", "relative_intensity": 0, "raman_active": true, "kinetic_energy": "O 95%", "motion": "stretches Lu–O"}, {"frequency_cm-1": 381, "symmetry": "B (⊥ b)", "relative_intensity": 68, "raman_active": true, "kinetic_energy": "O 92%", "motion": "stretches Lu–O"}, {"frequency_cm-1": 392, "symmetry": "B (⊥ b)", "relative_intensity": 2, "raman_active": true, "kinetic_energy": "O 93%", "motion": "stretches Lu–O"}, {"frequency_cm-1": 394, "symmetry": "A (∥ b)", "relative_intensity": 3, "raman_active": true, "kinetic_energy": "O 97%", "motion": "stretches Lu–O"}, {"frequency_cm-1": 396, "symmetry": "B (⊥ b)", "relative_intensity": 1, "raman_active": true, "kinetic_energy": "O 96%", "motion": "stretches Lu–O"}, {"frequency_cm-1": 398, "symmetry": "A (∥ b)", "relative_intensity": 2, "raman_active": true, "kinetic_energy": "O 96%", "motion": "stretches Lu–O"}, {"frequency_cm-1": 403, "symmetry": "A (∥ b)", "relative_intensity": 1, "raman_active": true, "kinetic_energy": "O 97%", "motion": "stretches Lu–O"}, {"frequency_cm-1": 406, "symmetry": "A (∥ b)", "relative_intensity": 0, "raman_active": true, "kinetic_energy": "O 97%", "motion": "stretches Lu–O"}, {"frequency_cm-1": 414, "symmetry": "A (∥ b)", "relative_intensity": 0, "raman_active": true, "kinetic_energy": "O 94%", "motion": "stretches Lu–O"}, {"frequency_cm-1": 418, "symmetry": "B (⊥ b)", "relative_intensity": 1, "raman_active": true, "kinetic_energy": "O 98%", "motion": "stretches Lu–O"}, {"frequency_cm-1": 420, "symmetry": "A (∥ b)", "relative_intensity": 0, "raman_active": true, "kinetic_energy": "O 98%", "motion": "stretches Lu–O"}, {"frequency_cm-1": 420, "symmetry": "B (⊥ b)", "relative_intensity": 0, "raman_active": true, "kinetic_energy": "O 95%", "motion": "stretches Lu–O"}, {"frequency_cm-1": 428, "symmetry": "B (⊥ b)", "relative_intensity": 3, "raman_active": true, "kinetic_energy": "O 99%", "motion": "stretches Lu–O"}, {"frequency_cm-1": 432, "symmetry": "B (⊥ b)", "relative_intensity": 2, "raman_active": true, "kinetic_energy": "O 98%", "motion": "stretches Lu–O"}, {"frequency_cm-1": 434, "symmetry": "A (∥ b)", "relative_intensity": 1, "raman_active": true, "kinetic_energy": "O 99%", "motion": "stretches Lu–O"}, {"frequency_cm-1": 448, "symmetry": "A (∥ b)", "relative_intensity": 0, "raman_active": true, "kinetic_energy": "O 98%", "motion": "stretches Lu–O"}, {"frequency_cm-1": 454, "symmetry": "B (⊥ b)", "relative_intensity": 0, "raman_active": true, "kinetic_energy": "O 98%", "motion": "stretches Lu–O"}, {"frequency_cm-1": 455, "symmetry": "B (⊥ b)", "relative_intensity": 0, "raman_active": true, "kinetic_energy": "O 97%", "motion": "stretches Lu–O"}, {"frequency_cm-1": 457, "symmetry": "A (∥ b)", "relative_intensity": 0, "raman_active": true, "kinetic_energy": "O 96%", "motion": "stretches Lu–O"}, {"frequency_cm-1": 460, "symmetry": "A (∥ b)", "relative_intensity": 0, "raman_active": true, "kinetic_energy": "O 97%", "motion": "stretches Lu–O"}, {"frequency_cm-1": 475, "symmetry": "B (⊥ b)", "relative_intensity": 1, "raman_active": true, "kinetic_energy": "O 99%", "motion": "stretches Lu–O"}, {"frequency_cm-1": 483, "symmetry": "B (⊥ b)", "relative_intensity": 2, "raman_active": true, "kinetic_energy": "O 99%", "motion": "stretches Lu–O"}, {"frequency_cm-1": 489, "symmetry": "A (∥ b)", "relative_intensity": 3, "raman_active": true, "kinetic_energy": "O 99%", "motion": "stretches Lu–O"}, {"frequency_cm-1": 492, "symmetry": "B (⊥ b)", "relative_intensity": 0, "raman_active": true, "kinetic_energy": "O 99%", "motion": "stretches Lu–O"}, {"frequency_cm-1": 496, "symmetry": "A (∥ b)", "relative_intensity": 0, "raman_active": true, "kinetic_energy": "O 99%", "motion": "stretches Lu–O"}, {"frequency_cm-1": 501, "symmetry": "B (⊥ b)", "relative_intensity": 0, "raman_active": true, "kinetic_energy": "O 99%", "motion": "stretches Lu–O"}, {"frequency_cm-1": 512, "symmetry": "A (∥ b)", "relative_intensity": 0, "raman_active": true, "kinetic_energy": "O 99%", "motion": "stretches Lu–O"}, {"frequency_cm-1": 513, "symmetry": "B (⊥ b)", "relative_intensity": 0, "raman_active": true, "kinetic_energy": "O 99%", "motion": "stretches Lu–O"}, {"frequency_cm-1": 519, "symmetry": "B (⊥ b)", "relative_intensity": 0, "raman_active": true, "kinetic_energy": "O 99%", "motion": "stretches Lu–O"}, {"frequency_cm-1": 529, "symmetry": "A (∥ b)", "relative_intensity": 0, "raman_active": true, "kinetic_energy": "O 98%", "motion": "stretches Lu–O"}, {"frequency_cm-1": 545, "symmetry": "B (⊥ b)", "relative_intensity": 0, "raman_active": true, "kinetic_energy": "O 97%", "motion": "stretches Lu–O"}, {"frequency_cm-1": 547, "symmetry": "B (⊥ b)", "relative_intensity": 0, "raman_active": true, "kinetic_energy": "O 97%", "motion": "stretches Lu–O"}, {"frequency_cm-1": 548, "symmetry": "A (∥ b)", "relative_intensity": 0, "raman_active": true, "kinetic_energy": "O 98%", "motion": "stretches Lu–O"}, {"frequency_cm-1": 571, "symmetry": "A (∥ b)", "relative_intensity": 10, "raman_active": true, "kinetic_energy": "O 97%", "motion": "stretches Lu–O"}, {"frequency_cm-1": 576, "symmetry": "B (⊥ b)", "relative_intensity": 9, "raman_active": true, "kinetic_energy": "O 97%", "motion": "stretches Lu–O"}, {"frequency_cm-1": 577, "symmetry": "B (⊥ b)", "relative_intensity": 13, "raman_active": true, "kinetic_energy": "O 97%", "motion": "stretches Lu–O"}, {"frequency_cm-1": 589, "symmetry": "A (∥ b)", "relative_intensity": 0, "raman_active": true, "kinetic_energy": "O 100%", "motion": "stretches Lu–O"}, {"frequency_cm-1": 595, "symmetry": "A (∥ b)", "relative_intensity": 0, "raman_active": true, "kinetic_energy": "O 100%", "motion": "stretches Lu–O"}, {"frequency_cm-1": 599, "symmetry": "A (∥ b)", "relative_intensity": 0, "raman_active": true, "kinetic_energy": "O 100%", "motion": "stretches Lu–O"}, {"frequency_cm-1": 604, "symmetry": "A (∥ b)", "relative_intensity": 0, "raman_active": true, "kinetic_energy": "O 98%", "motion": "stretches Lu–O"}, {"frequency_cm-1": 609, "symmetry": "A (∥ b)", "relative_intensity": 0, "raman_active": true, "kinetic_energy": "O 97%", "motion": "stretches Lu–O"}, {"frequency_cm-1": 617, "symmetry": "A (∥ b)", "relative_intensity": 0, "raman_active": true, "kinetic_energy": "O 98%", "motion": "stretches Lu–O"}, {"frequency_cm-1": 618, "symmetry": "B (⊥ b)", "relative_intensity": 0, "raman_active": true, "kinetic_energy": "O 97%", "motion": "stretches Lu–O"}, {"frequency_cm-1": 621, "symmetry": "B (⊥ b)", "relative_intensity": 0, "raman_active": true, "kinetic_energy": "O 98%", "motion": "stretches Lu–O"}]}, "ground_state": {"method": "r²SCAN", "program": "dft", "energy_above_hull_meV_per_atom": 4, "magnetic_order": "none"}, "notes_on_the_results": {"notes": ["The second strongest line, at 290 cm⁻¹, is 80% as strong as the strongest, so a small error could make them change places.", "The Born charges, as means over directions and each element's atoms, are 3.62 for Lu, 3.68 for Sc and −2.41 for O. A line's dipole needn't follow from the mean Born charges, since their principal values run from 2.81 to 4.25 for Lu."]}, "run_times": {"this_property": ["r²SCAN DFPT Γ-point phonons, permittivity and Born charges with their ground state (40 atoms, 24 k-points, further k-points of its own for the field's response): 13 min on 16 vCPUs (Intel Xeon)."]}}